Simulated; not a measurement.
{"property": "energy of slip along a plane", "host": "GaSb", "host_structure": "zinc-blende", "slip": "slip by 1/2[1 -1 0] on (1 1 1), in the shuffle set", "condition": "10×10²⁰ free electrons per cm³", "series": ["The slip by 1/2[1 -1 0] on (1 1 1), in the shuffle set in zinc-blende GaSb, by free carriers"], "definition": "It's the generalised stacking-fault energy: the excess over the perfect crystal, for each unit of area, as the crystal above a plane slips on that below. Its highest value is the unstable fault energy, and isn't a dislocation's Peierls barrier. On the straight path the atoms and the cell relax only along the normal. Its second half mirrors its first. On the free path they also relax sideways, at right angles to the vector. No atom relaxes along the vector, and the plane keeps its smallest cell, so a lower route may exist. The carriers have a uniform background of opposite charge in place of dopants, in the neutral crystal's lattice. The smearing weakens their binding, and a deep level can draw only on the carriers of this short cell.", "method": "r²SCAN, with plane waves and PAW, in a leaning periodic cell of 12 atoms with no vacuum, and one slip plane in its 21 Å. The learned potential PET-MAD mapped 165 shifts, up to 1.5 Å to either side of the straight path, in the unstrained neutral crystal. Its lowest route gave the free path's starts. The plane waves faded out smoothly about a cutoff of 360 eV, with Gaussian smearing of 0.1 eV, and energies are taken to zero width. It was relaxed on 9×9×1 (generalised) k-points, and its energy is on 19×19×2 (generalised). The DFT code's search for lower electronic states ran on each final structure, and included magnetic ones. HSE06, PBEsol and LDA repeated the highest points as single points on r²SCAN's structures, at 300, 300 and 300 eV. The structures were scaled by 0.997 for PBEsol and 0.986 for LDA, which brings the pure host to that functional's own volume. HSE06 took the coarser mesh, and its energies add r²SCAN's change from that to the finer one. There is no spin–orbit coupling, and no vibration or temperature. Neighbours are listed out to 3.24 Å, or to 1.22 times the nearest one's distance if that is more.", "known_errors": "The energy of slip hasn't been checked against measurements. Cells half as long again moved six curves' tops by 0.3% on average. A search on a wider grid, with about four times the points, found no lower unbroken path for any of 20 curves drawn at random. The effect of strain or of carriers hasn't been checked against measurements.", "doubts": ["Some of these results are doubtful; see the notes after them."], "geometry_r2SCAN": {"vector_in_the_printed_cells_ang": [2.168, -3.755, 0.0], "its_length_ang": 4.336, "gap_between_the_atomic_planes_ang": 2.655}, "straight_path": {"highest_energy_mJ_per_m2": {"r2SCAN": 774, "HSE06": 768, "PBEsol": 646, "LDA": 673}, "agreement": "The methods agree on the sign. They span 128, or 18% of their mean size.", "its_share_of_the_vector": 0.5, "steepest_slope_r2SCAN_GPa": 5.7, "curve_r2SCAN": {"share_of_the_vector": [0.062, 0.125, 0.188, 0.25, 0.312, 0.375, 0.438, 0.5], "energy_mJ_per_m2": [19.8, 77.5, 169, 287, 428, 581, 715, 774], "restoring_stress_GPa": [1.44, 2.8, 3.93, 4.86, 5.58, 5.6, 3.93, 0.0], "expansion_along_the_normal_ang": [-0.01, -0.01, -0.01, -0.01, 0.01, 0.03, 0.05, 0.06], "shortest_distance_across_the_plane_ang": ["Ga–Sb 2.66", "Ga–Sb 2.68", "Ga–Sb 2.71", "Ga–Sb 2.76", "Ga–Sb 2.84", "Ga–Sb 2.95", "Ga–Sb 3.10", "Ga–Sb 3.27"]}, "at_the_highest_point_r2SCAN": {"on_the_coarser_mesh_mJ_per_m2": 746, "nearest_inequivalent_atoms": [{"element": "Ga", "height_ang": -4.88, "neighbours_ang": "1 Sb at 2.654, 3 Sb at 2.661", "bader_charge_e": 0.33}, {"element": "Sb", "height_ang": -2.23, "neighbours_ang": "1 Ga at 2.654, 3 Ga at 2.698", "bader_charge_e": -0.35}, {"element": "Ga", "height_ang": -1.22, "neighbours_ang": "3 Sb at 2.698, 2 Sb at 3.265", "bader_charge_e": 0.33}, {"element": "Sb", "height_ang": 1.22, "neighbours_ang": "3 Ga at 2.691, 2 Ga at 3.265", "bader_charge_e": -0.43}, {"element": "Ga", "height_ang": 2.21, "neighbours_ang": "1 Sb at 2.685, 3 Sb at 2.691", "bader_charge_e": 0.33}, {"element": "Sb", "height_ang": 4.89, "neighbours_ang": "3 Ga at 2.654, 1 Ga at 2.685", "bader_charge_e": -0.4}], "cell_ang": [[4.336, 0.0, 0.0], [2.168, 3.755, 0.0], [-1.084, 1.878, 21.302]], "atoms_ang": ["Sb 2.168 3.755 1.299", "Ga 2.168 1.252 2.192", "Sb 2.168 1.252 4.840", "Ga 4.336 2.504 5.743", "Sb 4.336 2.504 8.397", "Ga 2.168 3.755 9.403", "Sb 3.252 1.878 11.844", "Ga 1.084 3.129 12.830", "Sb 1.084 3.129 15.515", "Ga 3.252 4.381 16.396", "Sb 3.252 4.381 19.058", "Ga 3.252 1.878 19.946"]}}, "free_path": {"highest_energy_mJ_per_m2": {"r2SCAN": 683, "HSE06": 678, "PBEsol": 545, "LDA": 565}, "agreement": "The methods agree on the sign. They span 138, or 22% of their mean size.", "its_share_of_the_vector": 0.5, "curve_r2SCAN": {"share_of_the_vector": [0.062, 0.125, 0.188, 0.25, 0.312, 0.375, 0.438, 0.5, 0.562, 0.625, 0.688, 0.75, 0.812, 0.875, 0.938], "energy_mJ_per_m2": [19.7, 76.1, 162, 268, 392, 524, 636, 683, 636, 524, 392, 268, 162, 76.1, 19.7], "restoring_stress_GPa": [1.44, 2.7, 3.62, 4.31, 4.85, 4.75, 3.19, 0.0, -3.19, -4.75, -4.85, -4.31, -3.62, -2.7, -1.44], "expansion_along_the_normal_ang": [-0.01, -0.01, -0.02, -0.03, -0.04, -0.06, -0.08, -0.08, -0.08, -0.06, -0.04, -0.03, -0.02, -0.01, -0.01], "move_to_the_side_ang": [-0.03, -0.12, -0.24, -0.34, -0.47, -0.6, -0.73, -0.75, -0.73, -0.6, -0.47, -0.34, -0.24, -0.12, -0.03], "shortest_distance_across_the_plane_ang": ["Ga–Sb 2.66", "Ga–Sb 2.68", "Ga–Sb 2.71", "Ga–Sb 2.75", "Ga–Sb 2.82", "Ga–Sb 2.92", "Ga–Sb 3.05", "Ga–Sb 3.21", "Ga–Sb 3.05", "Ga–Sb 2.92", "Ga–Sb 2.82", "Ga–Sb 2.75", "Ga–Sb 2.71", "Ga–Sb 2.68", "Ga–Sb 2.66"]}, "at_the_highest_point_r2SCAN": {"on_the_coarser_mesh_mJ_per_m2": 658, "nearest_inequivalent_atoms": [{"element": "Ga", "height_ang": -4.8, "neighbours_ang": "1 Sb at 2.649, 2 Sb at 2.660, 1 Sb at 2.668", "bader_charge_e": 0.33}, {"element": "Sb", "height_ang": -2.16, "neighbours_ang": "1 Ga at 2.649, 1 Ga at 2.656, 2 Ga at 2.716", "bader_charge_e": -0.35}, {"element": "Ga", "height_ang": -1.16, "neighbours_ang": "1 Sb at 2.656, 2 Sb at 2.716, 2 Sb at 3.210", "bader_charge_e": 0.34}, {"element": "Sb", "height_ang": 1.16, "neighbours_ang": "1 Ga at 2.667, 2 Ga at 2.709, 2 Ga at 3.210", "bader_charge_e": -0.44}, {"element": "Ga", "height_ang": 2.16, "neighbours_ang": "1 Sb at 2.667, 1 Sb at 2.677, 2 Sb at 2.709", "bader_charge_e": 0.33}, {"element": "Sb", "height_ang": 4.84, "neighbours_ang": "3 Ga at 2.654, 1 Ga at 2.677", "bader_charge_e": -0.4}], "cell_ang": [[4.336, 0.0, 0.0], [2.168, 3.755, 0.0], [-1.733, 1.503, 21.165]], "atoms_ang": ["Sb 2.382 3.879 1.364", "Ga 2.382 1.375 2.259", "Sb 2.409 1.391 4.905", "Ga 4.582 2.646 5.812", "Sb 4.372 2.524 8.449", "Ga 2.167 3.755 9.450", "Sb 2.857 1.650 11.773", "Ga 0.663 2.886 12.770", "Sb 0.642 2.874 15.447", "Ga 2.809 4.125 16.328", "Sb 2.825 4.134 18.989", "Ga 2.824 1.631 19.877"]}}, "perfect_crystal_r2SCAN": {"space_group": "F-43m (216)", "unstrained_cell_to_which_the_indices_refer": {"a_ang": 6.132, "b_ang": 6.132, "c_ang": 6.132, "alpha": 90.0, "beta": 90.0, "gamma": 90.0}, "bulk_modulus_at_fixed_shape_and_sites_GPa": 54, "unstrained_gap_eV": 0.42, "atoms": [{"element": "Sb", "neighbours_ang": "4 Ga at 2.655", "bader_charge_e": -0.4}, {"element": "Ga", "neighbours_ang": "4 Sb at 2.655", "bader_charge_e": 0.34}]}, "notes_on_the_results": {"doubts": ["In HSE06 the DFT code warned of gap_may_close. That is a numerical caution on a cell with little or no gap, and not a finding."]}, "run_times": ["r²SCAN relaxation of the perfect crystal, in the DFT code (2 atoms): 9 s on 8 vCPUs (AMD EPYC).", "a search of paths of slip on the learned potential PET-MAD (8 atoms): 23 s on 16 vCPUs (AMD EPYC).", "r²SCAN single points of the perfect crystal, in the DFT code (12 atoms): 121 s on 8 vCPUs (Intel Xeon).", "r²SCAN relaxations and single points along a slip, in the DFT code, 3 runs (12 atoms): 135 to 2,470 s each on 16 vCPUs (Intel Xeon, Intel Xeon 6975P-C).", "HSE06 single points on r²SCAN's structures, in the DFT code (12 atoms): 183 s on 16 vCPUs (AMD EPYC).", "PBEsol search for the perfect crystal's volume, in the DFT code (2 atoms): 5 s on 8 vCPUs (AMD EPYC).", "PBEsol single points on r²SCAN's structures, in the DFT code (12 atoms): 145 s on 16 vCPUs (Intel Xeon 6975P-C).", "LDA search for the perfect crystal's volume, in the DFT code (2 atoms): 4 s on 8 vCPUs (AMD EPYC).", "LDA single points on r²SCAN's structures, in the DFT code (12 atoms): 86 s on 16 vCPUs (AMD EPYC)."]}